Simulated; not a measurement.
{"series": "Paramagnetic pairs with Li on a site of Zn in crystalline InGaZnO₄, with Ga and Zn ordered in rows, at the charge +1", "what_changes": "its partner (a small v is a vacancy)", "about": "These values are gathered from the members' own records, and the series may have further members that aren't given here. A pair of members is compared in the methods that have both. The methods disagree on it if two put it in opposite orders, each by more than any stated margin, and it's otherwise too close to tell if one is within that margin. Signs are counted likewise. A percentage is null where the mean size is within the margin. Agreement between methods doesn't show that they're right.", "quantities": [{"quantity": "the principal hyperfine coupling of ⁶⁹Ga, for the shell and along the axis where it's largest in HSE06, in MHz", "methods_and_checks": ["These are calculated by DFT in VASP, in HSE06, a dielectric-dependent PBE0, r²SCAN and PBEsol, all at HSE06's static structure, with no spin–orbit coupling. Even in the hybrids, a small isotropic part can be off by tens of per cent or more for that reason, as each record's tests on radicals show. Each cell has one k-point. For the same spin density a coupling goes as 1/S. Against measured couplings, HSE06's median error in size was 7% for nuclei other than transition-metal guests' own, which passed our check, and 39% for those, which missed it: d³ and d⁵ ions were too small, and the d⁷ and d⁸ ions of Co, Ni and Cu too large."], "members": [{"member": "Al_Zn, S = 1/2", "HSE06": -84.8, "DD-PBE0": -84.1, "r²SCAN": -82.5, "PBEsol": -69.9}, {"member": "F_O, S = 1/2", "note": "on site 4 of O's 4 kinds (3 In and 1 Zn at a mean 2.12 Å in the crystal)", "HSE06": -84.9, "DD-PBE0": -84.2, "r²SCAN": -82.1, "PBEsol": -68.7}, {"member": "F_i, S = 3/2", "HSE06": -40.5, "DD-PBE0": -40.5, "r²SCAN": -34.7, "PBEsol": -26.5}, {"member": "Ga_Zn, S = 1/2", "HSE06": -83.9, "DD-PBE0": -83.2, "r²SCAN": -81.6, "PBEsol": -69.6}, {"member": "H_i, S = 1/2", "HSE06": -64.5, "DD-PBE0": -63.9, "r²SCAN": -58.2, "PBEsol": -46.5}, {"member": "Hf_In, S = 1/2", "note": "on site 1 of In's 2 kinds (6 O at a mean 2.19 Å in the crystal)", "HSE06": -68.2, "DD-PBE0": -67.6, "r²SCAN": -63.6, "PBEsol": -50.9}, {"member": "Mg_Zn, S = 1", "HSE06": -42.3, "DD-PBE0": -42.0, "r²SCAN": -41.3, "PBEsol": -35.4}, {"member": "N_O, S = 1/2", "note": "on site 3 of O's 4 kinds (2 Ga and 2 Zn at a mean 2.03 Å in the crystal); never the lowest charge", "HSE06": -60.3, "DD-PBE0": -60.0, "r²SCAN": -68.4, "PBEsol": -52.5}, {"member": "Si_Ga, S = 1/2", "HSE06": -84.3, "DD-PBE0": -83.6, "r²SCAN": -81.9, "PBEsol": -71.9}, {"member": "Sn_Ga, S = 1/2", "HSE06": -67.4, "DD-PBE0": -66.9, "r²SCAN": -66.3, "PBEsol": -49.6}, {"member": "W_In, S = 1/2", "note": "on site 1 of In's 2 kinds (6 O at a mean 2.19 Å in the crystal); its one k-point may be rough; the PAW file's error in its metal's a is large. In PBEsol this coupling differs between the one k-point and a mesh by 11% of the larger.", "HSE06": 29.7, "DD-PBE0": 29.8, "r²SCAN": 34.4, "PBEsol": 25.9}, {"member": "Zn_Ga, S = 1/2", "HSE06": -19.7, "DD-PBE0": -19.5, "r²SCAN": -25.0, "PBEsol": -21.1}], "agreement": {"margin": 1.0, "all methods": {"on_each_member's_sign": {"agree": 12, "disagree": 0}, "on_each_pair's_order": {"agree": 56, "disagree": 4, "too_close_to_tell": 6}}, "DD-PBE0 against HSE06": {"on_each_member's_sign": {"agree": 12, "disagree": 0}, "on_each_pair's_order": {"agree": 59, "disagree": 0, "too_close_to_tell": 7}, "mean_difference": 0.45, "mean_absolute_difference_as_percent_of_the_mean_size": 0.7, "mean_absolute_difference_in_changes_between_members_as_percent_of_their_mean_size": 0.8}, "r²SCAN against HSE06": {"on_each_member's_sign": {"agree": 12, "disagree": 0}, "on_each_pair's_order": {"agree": 56, "disagree": 3, "too_close_to_tell": 7}, "mean_difference": 1.66, "mean_absolute_difference_as_percent_of_the_mean_size": 6.4, "mean_absolute_difference_in_changes_between_members_as_percent_of_their_mean_size": 12.7}, "PBEsol against HSE06": {"on_each_member's_sign": {"agree": 12, "disagree": 0}, "on_each_pair's_order": {"agree": 56, "disagree": 3, "too_close_to_tell": 7}, "mean_difference": 11.2, "mean_absolute_difference_as_percent_of_the_mean_size": 19.8, "mean_absolute_difference_in_changes_between_members_as_percent_of_their_mean_size": 22.4}}}, {"quantity": "the principal hyperfine coupling of ¹¹⁵In, for the shell and along the axis where it's largest in HSE06, in MHz", "methods_and_checks": ["These are calculated by DFT in VASP, in HSE06, a dielectric-dependent PBE0, r²SCAN and PBEsol, all at HSE06's static structure, with no spin–orbit coupling. Even in the hybrids, a small isotropic part can be off by tens of per cent or more for that reason, as each record's tests on radicals show. Each cell has one k-point. For the same spin density a coupling goes as 1/S. Against measured couplings, HSE06's median error in size was 7% for nuclei other than transition-metal guests' own, which passed our check, and 39% for those, which missed it: d³ and d⁵ ions were too small, and the d⁷ and d⁸ ions of Co, Ni and Cu too large."], "members": [{"member": "Al_Zn, S = 1/2", "HSE06": -16.9, "DD-PBE0": -16.4, "r²SCAN": -17.1, "PBEsol": -19.9}, {"member": "F_O, S = 1/2", "note": "on site 4 of O's 4 kinds (3 In and 1 Zn at a mean 2.12 Å in the crystal)", "HSE06": -21.2, "DD-PBE0": -20.7, "r²SCAN": -21.2, "PBEsol": -23.4}, {"member": "F_i, S = 3/2", "HSE06": -4.38, "DD-PBE0": -4.22, "r²SCAN": -6.33, "PBEsol": -6.24}, {"member": "Ga_Zn, S = 1/2", "HSE06": -16.9, "DD-PBE0": -16.4, "r²SCAN": -17.0, "PBEsol": -20.3}, {"member": "H_i, S = 1/2", "HSE06": -24.0, "DD-PBE0": -23.0, "r²SCAN": -44.7, "PBEsol": -36.4}, {"member": "Hf_In, S = 1/2", "note": "on site 1 of In's 2 kinds (6 O at a mean 2.19 Å in the crystal)", "HSE06": -13.2, "DD-PBE0": -12.7, "r²SCAN": -24.6, "PBEsol": -22.7}, {"member": "Mg_Zn, S = 1", "HSE06": -14.9, "DD-PBE0": -14.4, "r²SCAN": -19.2, "PBEsol": -22.8}, {"member": "N_O, S = 1/2", "note": "on site 3 of O's 4 kinds (2 Ga and 2 Zn at a mean 2.03 Å in the crystal); never the lowest charge", "HSE06": -33.8, "DD-PBE0": -33.1, "r²SCAN": -41.0, "PBEsol": -36.0}, {"member": "Si_Ga, S = 1/2", "HSE06": -15.9, "DD-PBE0": -15.4, "r²SCAN": -14.4, "PBEsol": -16.1}, {"member": "Sn_Ga, S = 1/2", "HSE06": -19.0, "DD-PBE0": -18.3, "r²SCAN": -40.1, "PBEsol": -33.8}, {"member": "W_In, S = 1/2", "note": "on site 1 of In's 2 kinds (6 O at a mean 2.19 Å in the crystal); its one k-point may be rough; the PAW file's error in its metal's a is large", "HSE06": 416.0, "DD-PBE0": 413.0, "r²SCAN": 532.0, "PBEsol": 750.0}, {"member": "Zn_Ga, S = 1/2", "HSE06": -1.44, "DD-PBE0": -1.38, "r²SCAN": -3.79, "PBEsol": -5.21}], "agreement": {"margin": 1.0, "all methods": {"on_each_member's_sign": {"agree": 12, "disagree": 0}, "on_each_pair's_order": {"agree": 51, "disagree": 9, "too_close_to_tell": 6}}, "DD-PBE0 against HSE06": {"on_each_member's_sign": {"agree": 12, "disagree": 0}, "on_each_pair's_order": {"agree": 62, "disagree": 0, "too_close_to_tell": 4}, "mean_difference": 0.218, "mean_absolute_difference_as_percent_of_the_mean_size": 1.4, "mean_absolute_difference_in_changes_between_members_as_percent_of_their_mean_size": 1.0}, "r²SCAN against HSE06": {"on_each_member's_sign": {"agree": 12, "disagree": 0}, "on_each_pair's_order": {"agree": 52, "disagree": 9, "too_close_to_tell": 5}, "mean_difference": 4.02, "mean_absolute_difference_as_percent_of_the_mean_size": 31.3, "mean_absolute_difference_in_changes_between_members_as_percent_of_their_mean_size": 34.6}, "PBEsol against HSE06": {"on_each_member's_sign": {"agree": 12, "disagree": 0}, "on_each_pair's_order": {"agree": 52, "disagree": 6, "too_close_to_tell": 8}, "mean_difference": 22.7, "mean_absolute_difference_as_percent_of_the_mean_size": 66.1, "mean_absolute_difference_in_changes_between_members_as_percent_of_their_mean_size": 76.0}}}, {"quantity": "the principal hyperfine coupling of ¹⁷O, for the shell and along the axis where it's largest in HSE06, in MHz", "methods_and_checks": ["These are calculated by DFT in VASP, in HSE06, a dielectric-dependent PBE0, r²SCAN and PBEsol, all at HSE06's static structure, with no spin–orbit coupling. Even in the hybrids, a small isotropic part can be off by tens of per cent or more for that reason, as each record's tests on radicals show. Each cell has one k-point. For the same spin density a coupling goes as 1/S. Against measured couplings, HSE06's median error in size was 7% for nuclei other than transition-metal guests' own, which passed our check, and 39% for those, which missed it: d³ and d⁵ ions were too small, and the d⁷ and d⁸ ions of Co, Ni and Cu too large."], "members": [{"member": "Al_Zn, S = 1/2", "HSE06": -301.0, "DD-PBE0": -301.0, "r²SCAN": -312.0, "PBEsol": -177.0}, {"member": "F_O, S = 1/2", "note": "on site 4 of O's 4 kinds (3 In and 1 Zn at a mean 2.12 Å in the crystal)", "HSE06": -307.0, "DD-PBE0": -307.0, "r²SCAN": -318.0, "PBEsol": -175.0}, {"member": "F_i, S = 3/2", "HSE06": -84.4, "DD-PBE0": -84.2, "r²SCAN": -86.2, "PBEsol": -58.0}, {"member": "Ga_Zn, S = 1/2", "HSE06": -304.0, "DD-PBE0": -304.0, "r²SCAN": -316.0, "PBEsol": -179.0}, {"member": "H_i, S = 1/2", "HSE06": -295.0, "DD-PBE0": -295.0, "r²SCAN": -251.0, "PBEsol": -143.0}, {"member": "Hf_In, S = 1/2", "note": "on site 1 of In's 2 kinds (6 O at a mean 2.19 Å in the crystal)", "HSE06": -300.0, "DD-PBE0": -300.0, "r²SCAN": -274.0, "PBEsol": -156.0}, {"member": "Mg_Zn, S = 1", "HSE06": -152.0, "DD-PBE0": -152.0, "r²SCAN": -160.0, "PBEsol": -90.7}, {"member": "N_O, S = 1/2", "note": "on site 3 of O's 4 kinds (2 Ga and 2 Zn at a mean 2.03 Å in the crystal); never the lowest charge", "HSE06": -162.0, "DD-PBE0": -162.0, "r²SCAN": -170.0, "PBEsol": -128.0}, {"member": "Si_Ga, S = 1/2", "HSE06": -306.0, "DD-PBE0": -306.0, "r²SCAN": -324.0, "PBEsol": -191.0}, {"member": "Sn_Ga, S = 1/2", "HSE06": -301.0, "DD-PBE0": -302.0, "r²SCAN": -287.0, "PBEsol": -156.0}, {"member": "W_In, S = 1/2", "note": "on site 1 of In's 2 kinds (6 O at a mean 2.19 Å in the crystal); its one k-point may be rough; the PAW file's error in its metal's a is large", "HSE06": -15.2, "DD-PBE0": -15.2, "r²SCAN": -20.3, "PBEsol": -17.0}, {"member": "Zn_Ga, S = 1/2", "HSE06": -242.0, "DD-PBE0": -241.0, "r²SCAN": -249.0, "PBEsol": -172.0}], "agreement": {"margin": 1.0, "all methods": {"on_each_member's_sign": {"agree": 12, "disagree": 0}, "on_each_pair's_order": {"agree": 57, "disagree": 5, "too_close_to_tell": 4}}, "DD-PBE0 against HSE06": {"on_each_member's_sign": {"agree": 12, "disagree": 0}, "on_each_pair's_order": {"agree": 62, "disagree": 0, "too_close_to_tell": 4}, "mean_difference": 0.0167, "mean_absolute_difference_as_percent_of_the_mean_size": 0.1, "mean_absolute_difference_in_changes_between_members_as_percent_of_their_mean_size": 0.3}, "r²SCAN against HSE06": {"on_each_member's_sign": {"agree": 12, "disagree": 0}, "on_each_pair's_order": {"agree": 62, "disagree": 0, "too_close_to_tell": 4}, "mean_difference": 0.175, "mean_absolute_difference_as_percent_of_the_mean_size": 6.0, "mean_absolute_difference_in_changes_between_members_as_percent_of_their_mean_size": 17.6}, "PBEsol against HSE06": {"on_each_member's_sign": {"agree": 12, "disagree": 0}, "on_each_pair's_order": {"agree": 57, "disagree": 5, "too_close_to_tell": 4}, "mean_difference": 93.9, "mean_absolute_difference_as_percent_of_the_mean_size": 40.8, "mean_absolute_difference_in_changes_between_members_as_percent_of_their_mean_size": 56.8}}}, {"quantity": "the principal hyperfine coupling of ⁶⁷Zn, for the shell and along the axis where it's largest in HSE06, in MHz", "methods_and_checks": ["These are calculated by DFT in VASP, in HSE06, a dielectric-dependent PBE0, r²SCAN and PBEsol, all at HSE06's static structure, with no spin–orbit coupling. Even in the hybrids, a small isotropic part can be off by tens of per cent or more for that reason, as each record's tests on radicals show. Each cell has one k-point. For the same spin density a coupling goes as 1/S. Against measured couplings, HSE06's median error in size was 7% for nuclei other than transition-metal guests' own, which passed our check, and 39% for those, which missed it: d³ and d⁵ ions were too small, and the d⁷ and d⁸ ions of Co, Ni and Cu too large."], "members": [{"member": "Al_Zn, S = 1/2", "HSE06": -14.8, "DD-PBE0": -14.7, "r²SCAN": -16.8, "PBEsol": -16.8}, {"member": "F_O, S = 1/2", "note": "on site 4 of O's 4 kinds (3 In and 1 Zn at a mean 2.12 Å in the crystal)", "HSE06": -15.5, "DD-PBE0": -15.4, "r²SCAN": -18.6, "PBEsol": -18.5}, {"member": "F_i, S = 3/2", "HSE06": -9.27, "DD-PBE0": -9.23, "r²SCAN": -9.59, "PBEsol": -7.51}, {"member": "Ga_Zn, S = 1/2", "HSE06": -15.0, "DD-PBE0": -14.9, "r²SCAN": -17.1, "PBEsol": -17.0}, {"member": "H_i, S = 1/2", "HSE06": -18.9, "DD-PBE0": -18.7, "r²SCAN": -21.1, "PBEsol": -14.2}, {"member": "Hf_In, S = 1/2", "note": "on site 1 of In's 2 kinds (6 O at a mean 2.19 Å in the crystal)", "HSE06": -19.7, "DD-PBE0": -19.6, "r²SCAN": -22.9, "PBEsol": -15.9}, {"member": "Mg_Zn, S = 1", "HSE06": -7.33, "DD-PBE0": -7.28, "r²SCAN": -8.22, "PBEsol": -8.47}, {"member": "N_O, S = 1/2", "note": "on site 3 of O's 4 kinds (2 Ga and 2 Zn at a mean 2.03 Å in the crystal); never the lowest charge", "HSE06": 16.6, "DD-PBE0": 16.7, "r²SCAN": 14.9, "PBEsol": 23.1}, {"member": "Si_Ga, S = 1/2", "HSE06": -15.2, "DD-PBE0": -15.1, "r²SCAN": -17.0, "PBEsol": -17.2}, {"member": "Sn_Ga, S = 1/2", "HSE06": -16.5, "DD-PBE0": -16.4, "r²SCAN": -19.7, "PBEsol": -13.1}, {"member": "W_In, S = 1/2", "note": "on site 1 of In's 2 kinds (6 O at a mean 2.19 Å in the crystal); its one k-point may be rough; the PAW file's error in its metal's a is large", "HSE06": 4.93, "DD-PBE0": 4.96, "r²SCAN": 5.52, "PBEsol": 4.32}, {"member": "Zn_Ga, S = 1/2", "HSE06": -5.48, "DD-PBE0": -5.42, "r²SCAN": -7.02, "PBEsol": -6.87}], "agreement": {"margin": 1.0, "all methods": {"on_each_member's_sign": {"agree": 12, "disagree": 0}, "on_each_pair's_order": {"agree": 45, "disagree": 11, "too_close_to_tell": 10}}, "DD-PBE0 against HSE06": {"on_each_member's_sign": {"agree": 12, "disagree": 0}, "on_each_pair's_order": {"agree": 58, "disagree": 0, "too_close_to_tell": 8}, "mean_difference": 0.09, "mean_absolute_difference_as_percent_of_the_mean_size": 0.7, "mean_absolute_difference_in_changes_between_members_as_percent_of_their_mean_size": 0.4}, "r²SCAN against HSE06": {"on_each_member's_sign": {"agree": 12, "disagree": 0}, "on_each_pair's_order": {"agree": 58, "disagree": 0, "too_close_to_tell": 8}, "mean_difference": -1.79, "mean_absolute_difference_as_percent_of_the_mean_size": 14.2, "mean_absolute_difference_in_changes_between_members_as_percent_of_their_mean_size": 11.7}, "PBEsol against HSE06": {"on_each_member's_sign": {"agree": 12, "disagree": 0}, "on_each_pair's_order": {"agree": 45, "disagree": 10, "too_close_to_tell": 11}, "mean_difference": 0.668, "mean_absolute_difference_as_percent_of_the_mean_size": 20.3, "mean_absolute_difference_in_changes_between_members_as_percent_of_their_mean_size": 32.3}}}]}